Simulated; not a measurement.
{"film": "amorphous InGaZnO₄ (cooled at 3 K/ps)", "defect": "one H in an oxygen vacancy", "series": "Single H atoms in oxygen vacancies in amorphous InGaZnO₄ (cooled at 3 K/ps), from site to site", "method": "Plane-wave PAW DFT in our DFT code, at the one k-point (¼, ¼, ¼) and at the film's own fixed lattice. r²SCAN found the structures, with the middle of a smooth cutoff at 330 eV in the searches and then at 540 eV. HSE06, DD-PBE0 and HISS are single points at those structures, at 510 eV. DD-PBE0 has 1/ε∞ = 0.275 of exact exchange, by the film's calculated ε∞, and HISS is a double range-separated hybrid. An even number of electrons was relaxed without spin, and then tested for a lower magnetic state in r²SCAN, but in the hybrids only at saddles with a narrow gap. \"HSE06, relaxed\" is no single point, but has each structure converged again in HSE06. At each charge DFT relaxed starting structures about the site, and for a full shell that stayed there a learned potential proposed more. The lowest form at the site was taken, which needn't be the lowest in the cell. Where hops were searched, it then settled, step by step, into any lower minimum that it reaches with its electrons kept, either over less than 0.2 eV or, if that minimum is no hop away, by a way no higher than its lowest hop. Values are for the settled form unless they say otherwise. Only forms with the H on metal were searched, and a hydroxyl beside trapped electrons may lie lower. Further electrons count as the defect's if a metal within 4.2 Å of the H has a good share of them, so their trap may be a new bond beside it. Some starts at −1 moved metals or an O by 1 to 3 Å to make room for one, and how fast such a form arises is unknown. The learned potential followed up only the first round of those starts, and only where that gave a new or lower form. A hop moves an O or H by over 1.5 Å to another site, or changes what an H is bonded to. It keeps any trapped electrons at every minimum and saddle on its way, and in r²SCAN has a barrier back of at least 0.15 eV. Its barrier is r²SCAN's highest saddle over the start, with no zero-point energy or correction for images. Where it has several, those within 0.1 eV of that one were tested too, and some lower ones, as where its prefactor is large. Its rate adds the waiting time over any of them that lengthens the wait by a quarter or more in some method. An untested one may still be the slowest. A rate is along that one way, and counts no time in any minimum but the start. A hop's end may fall further. A single hop may be undone, so these aren't the activation energies of diffusion. Climbing-image nudged elastic bands (NEBs) ran towards the likeliest neighbouring minima. A saddle was sought at each hump, and any that converged was relaxed down both sides, until saddles, or NEBs with no hump, joined the two ends, or a few rounds had run. The lowest hops found are given, with each sort of end in turn. Rates are from harmonic transition-state theory with quantum modes and no thermal expansion, times Skodje and Truhlar's tunnelling factor for a parabolic barrier. A prefactor is one saddle's rate divided by exp(−barrier/kT), so it includes the zero-point energy, which the barrier leaves out. Every method's rate has r²SCAN's prefactor, in which any other mode within 15 cm⁻¹ of zero counts as 15. The modes are the whole cell's, at the lower cutoff. Structures and charges are r²SCAN's. In, Ga and Zn count as bonded to O within 2.65, 2.35 and 2.5 Å, and to H within 2.45, 2.2 and 2.25. A bond to O is broken or made if it passes that by 0.15 Å on both sides. Coordinates are in Å from the O, the vacant site, the H or the middle of two H.", "film's_making": "The film is modelled by 8 cubic, periodic and stoichiometric cells of 168 atoms, with no surface and no hydrogen of their own. A learned potential cooled each from a melt, at 3 K/ps from 1,900 to 700 K, at no pressure. r²SCAN relaxed the cells to zero pressure, though a cube keeps a shear stress of about 1 GPa, and aged them: it put a vacancy (neutral, and +2) or a proton at each O, or a hydride beside each metal atom, relaxed, undid that and relaxed again, and kept any form that was over 0.04 eV lower with no O–O or metal–metal bond. A wider search can still find lower ones. A sputtered or ALD film isn't made so, and its structure may differ.", "known_errors": "At 34 sites r²SCAN's search was repeated with twice the effort and another seed. Of their 50 lowest barriers, 37 stayed within 0.05 eV. The rest moved by a median of 24%, and three several-fold, mostly as the defect began in another form. At the full cutoff and with opposite finite differences, 12 hops' r²SCAN prefactors moved by 0.08 of a decade (root mean square; 20%), but the harmonic approximation itself wasn't tested. Converged again in cells eight times as large, in r²SCAN at the lower cutoff, 61 barriers moved by 0.10 eV (root mean square; 12% of their mean), and most where the defect rearranges the film widely. Nine more had saddles whose filled level lay over r²SCAN's conduction edge or within 0.3 eV of it, and at least four of those ionised. Even with their electrons kept at the defect, the nine fell by 25% on average (17% in HSE06 at those structures), and two by over 75%. At the same structures, 31 r²SCAN barriers differed in VASP by 0.05 eV (root mean square; 6%). Against the RPA at the same structures, 36 barriers of defects with H were on average 12% lower in r²SCAN, and 7 to 8% in HSE06 and DD-PBE0, while HISS's scattered by 12%. For 24 of bare vacancies, the root mean square difference was 5% in HSE06 and DD-PBE0, 10% in r²SCAN and 14% in HISS.", "lab_check": "We found no measured barrier or rate that is known to be this defect's, so these values are unchecked. Models of films' anneals and transistors' drift that were built on like calculations have missed their tests against measurements.", "cell": {"atoms": "In24 Ga24 Zn24 O96", "side_Å": 12.76, "film's_density_g/cm³": 5.88}, "site": "cell 4, site 88 (In2Ga), an O that was chosen at random, apart from its cell's others", "charges": [{"charge": "+1", "start": {"vacant_O_site_in_the_perfect_film": {"its_metals_(and_how_many_O_each_has)": "Ga at 1.84 Å (4 O), In at 2.06 Å (6 O), In at 2.12 Å (6 O)", "Bader_charge_e": -1.28, "electron's_potential_energy_over_the_mean_at_O_eV": -0.09}, "hydrogen_is": "H on metal", "hydrogen": [{"nearest_O_Å": 2.578, "its_metals": "Ga at 1.65 Å (3 O), In at 2.02 Å (5 O)", "Bader_charge_e": -0.46}]}, "search": "36 relaxations at neighbouring places, 33 NEBs and 41 saddles", "hops": [{"hop": "from H on metal to a hydroxyl", "saddles_on_the_way": 2, "H_moves_Å": [1.83], "film's_change": {"furthest_move": "Zn by 1.35 Å", "move_over_0.5_Å": "3 Zn, 4 O, 1 Ga and 2 In", "bonds_broken": "3 In–O and 3 Zn–O", "bonds_made": "1 In–O, 1 Ga–O and 4 Zn–O"}, "saddle": {"its_unstable_mode_moves_most": "H", "hydrogen": [{"nearest_O_Å": 1.456, "its_metals": "In at 1.93 Å (5 O)", "Bader_charge_e": -0.04}], "atoms_within_3.5_Å_of_the_moving_H_xyz": "H 0.00 0.00 0.00; O -0.33 1.09 0.91; In 0.62 -0.26 -1.82; Ga 1.46 1.09 1.40; O -2.55 0.18 -0.44; In 1.60 -2.13 0.46; Ga -2.20 -1.45 -1.22; O 2.68 -0.43 1.37; O -1.71 -2.52 0.24; O -0.77 1.33 -2.71; O 2.33 1.18 -1.85; O -1.02 -1.58 -2.60; Ga -1.74 2.03 1.82; O 0.64 -2.14 2.43; In -2.21 2.11 -1.29; Zn -1.72 -1.87 2.22; O 2.50 -1.72 -1.58", "imaginary_wavenumber_cm⁻¹": 1135}, "end": {"hydrogen_is": "a hydroxyl", "hydrogen": [{"nearest_O_Å": 0.981, "next_O_Å": 1.75, "between_those_O_Å": 2.62, "nearest_O's_metals": "Ga at 1.94 Å (4 O), Ga at 1.96 Å (4 O)", "Bader_charge_e": 0.61}], "trapped_electrons": {"of_the_highest_filled_level": "In with 5 O has 20% (and gains 0.68 e), In with 5 O has 12% (and gains 0.36 e)", "closest_of_those_metals": "In–In at 2.92 Å, against 3.30 in the perfect film"}}, "end_over_the_start_eV": {"r²SCAN": -0.27, "HSE06": -0.34, "DD-PBE0": -0.29, "HISS": -0.03, "HSE06, relaxed": -0.34}, "barrier_eV": {"r²SCAN": 0.91, "HSE06": 0.95, "DD-PBE0": 1.01, "HISS": 1.3, "HSE06, relaxed": 0.95}, "barrier's_range_across_methods": {"eV": 0.38, "percent_of_their_mean": 37}, "zero-point_change_eV": -0.15, "rates": {"100 °C": {"prefactor_THz": 65000.0, "log10_of_the_rate_per_second": {"r²SCAN": 4.5, "HSE06": 4.0, "DD-PBE0": 3.2, "HISS": -0.7, "HSE06, relaxed": 3.9}, "range_in_decades": 5.2, "H's_rate_over_D's": 3.4}, "250 °C": {"prefactor_THz": 19000.0, "log10_of_the_rate_per_second": {"r²SCAN": 7.5, "HSE06": 7.1, "DD-PBE0": 6.6, "HISS": 3.8, "HSE06, relaxed": 7.1}, "range_in_decades": 3.7, "H's_rate_over_D's": 2.1}, "400 °C": {"prefactor_THz": 12000.0, "log10_of_the_rate_per_second": {"r²SCAN": 9.2, "HSE06": 9.0, "DD-PBE0": 8.5, "HISS": 6.4, "HSE06, relaxed": 8.9}, "range_in_decades": 2.9, "H's_rate_over_D's": 1.8}}, "notes": ["Its prefactor is unusually large, as the modes are much softer at the saddle. The harmonic rate may be too high, or another of its saddles may limit it."]}, {"hop": "from H on metal to a hydroxyl", "saddles_on_the_way": 1, "H_moves_Å": [2.33], "film's_change": {"furthest_move": "In by 0.26 Å"}, "saddle": {"its_unstable_mode_moves_most": "H", "hydrogen": [{"nearest_O_Å": 1.422, "next_O_Å": 2.65, "between_those_O_Å": 3.08, "nearest_O's_metals": "In at 2.15 Å (5 O), In at 2.20 Å (6 O), In at 2.22 Å (6 O)", "its_metals": "Ga at 1.70 Å (3 O), In at 2.30 Å (5 O)", "Bader_charge_e": -0.02}], "atoms_within_3.5_Å_of_the_moving_H_xyz": "H 0.00 0.00 0.00; O 1.04 -0.68 0.70; Ga -1.09 1.26 0.32; In 0.01 -2.28 -0.29; O -1.00 1.10 2.19; O 0.25 2.66 0.06; O 0.29 -1.40 -2.26; In 0.04 -0.76 2.67; In -1.32 -0.01 -2.55; O -1.25 -2.09 1.61; O 0.38 1.35 -2.64; In 2.05 -0.01 -2.41; Zn 2.13 2.43 0.40; O 2.90 1.18 -0.92; In 3.23 -0.37 0.54; O -2.74 1.94 -0.02", "imaginary_wavenumber_cm⁻¹": 1213}, "end": {"hydrogen_is": "a hydroxyl", "hydrogen": [{"nearest_O_Å": 0.97, "next_O_Å": 2.5, "between_those_O_Å": 3.44, "nearest_O's_metals": "In at 2.26 Å (5 O), In at 2.27 Å (6 O), In at 2.28 Å (6 O)", "Bader_charge_e": 0.54}], "trapped_electrons": {"of_the_highest_filled_level": "Ga with 3 O has 20% (and gains 0.71 e), In with 5 O has 14% (and gains 0.46 e)", "closest_of_those_metals": "Ga–In at 2.83 Å, against 3.36 in the perfect film"}}, "end_over_the_start_eV": {"r²SCAN": 0.24, "HSE06": 0.21, "DD-PBE0": 0.23, "HISS": 0.37, "HSE06, relaxed": 0.2}, "barrier_eV": {"r²SCAN": 1.22, "HSE06": 1.31, "DD-PBE0": 1.35, "HISS": 1.55, "HSE06, relaxed": 1.31}, "barrier's_range_across_methods": {"eV": 0.33, "percent_of_their_mean": 25}, "zero-point_change_eV": -0.07, "rates": {"100 °C": {"prefactor_THz": 370.0, "log10_of_the_rate_per_second": {"r²SCAN": -1.9, "HSE06": -3.1, "DD-PBE0": -3.7, "HISS": -6.4, "HSE06, relaxed": -3.1}, "range_in_decades": 4.5, "H's_rate_over_D's": 3.2}, "250 °C": {"prefactor_THz": 140.0, "log10_of_the_rate_per_second": {"r²SCAN": 2.4, "HSE06": 1.5, "DD-PBE0": 1.1, "HISS": -0.8, "HSE06, relaxed": 1.6}, "range_in_decades": 3.2, "H's_rate_over_D's": 2.0}, "400 °C": {"prefactor_THz": 100.0, "log10_of_the_rate_per_second": {"r²SCAN": 4.9, "HSE06": 4.2, "DD-PBE0": 3.9, "HISS": 2.4, "HSE06, relaxed": 4.2}, "range_in_decades": 2.5, "H's_rate_over_D's": 1.7}}}, {"hop": "from H on metal to a hydroxyl", "saddles_on_the_way": 2, "H_moves_Å": [2.72], "film's_change": {"furthest_move": "Zn by 1.21 Å", "move_over_0.5_Å": "2 Zn, 1 Ga and 1 In", "bonds_broken": "1 Ga–O and 3 Zn–O", "bonds_made": "2 Ga–O and 2 Zn–O"}, "saddle": {"its_unstable_mode_moves_most": "H", "hydrogen": [{"nearest_O_Å": 1.447, "next_O_Å": 2.56, "between_those_O_Å": 2.92, "nearest_O's_metals": "Ga at 1.94 Å (4 O), Zn at 2.16 Å (5 O), In at 2.36 Å (5 O), In at 2.61 Å (6 O)", "its_metals": "In at 2.10 Å (5 O), In at 2.13 Å (5 O)", "Bader_charge_e": -0.04}], "atoms_within_3.5_Å_of_the_moving_H_xyz": "H 0.00 0.00 0.00; O -1.15 -0.80 0.37; In 1.89 -0.65 0.67; In 0.89 1.14 -1.56; Ga -2.01 0.10 -1.12; O -0.77 -0.10 -2.44; Zn -1.34 -0.29 2.45; O -2.32 1.67 -0.26; O 0.90 -0.65 2.65; O 1.33 -2.55 0.07; O -0.16 2.87 0.95; In -0.61 -3.07 -0.02; O 2.88 -0.25 -1.41; Ga 1.56 2.59 1.49; O 2.84 1.10 1.53", "imaginary_wavenumber_cm⁻¹": 1280}, "end": {"hydrogen_is": "a hydroxyl", "hydrogen": [{"nearest_O_Å": 0.968, "next_O_Å": 2.26, "between_those_O_Å": 3.1, "nearest_O's_metals": "Zn at 2.14 Å (5 O), In at 2.27 Å (5 O), In at 2.32 Å (6 O)", "Bader_charge_e": 0.55}], "trapped_electrons": {"of_the_highest_filled_level": "In with 5 O has 19% (and gains 0.67 e), In with 5 O has 11% (and gains 0.35 e)", "closest_of_those_metals": "In–In at 2.92 Å, against 3.30 in the perfect film"}}, "end_over_the_start_eV": {"r²SCAN": 0.21, "HSE06": 0.13, "DD-PBE0": 0.17, "HISS": 0.39, "HSE06, relaxed": 0.13}, "barrier_eV": {"r²SCAN": 1.31, "HSE06": 1.37, "DD-PBE0": 1.44, "HISS": 1.73, "HSE06, relaxed": 1.35}, "barrier's_range_across_methods": {"eV": 0.42, "percent_of_their_mean": 29}, "zero-point_change_eV": -0.14, "rates": {"100 °C": {"prefactor_THz": 160000.0, "log10_of_the_rate_per_second": {"r²SCAN": -0.5, "HSE06": -1.3, "DD-PBE0": -2.2, "HISS": -6.2, "HSE06, relaxed": -1.1}, "range_in_decades": 5.7, "H's_rate_over_D's": 4.0}, "250 °C": {"prefactor_THz": 43000.0, "log10_of_the_rate_per_second": {"r²SCAN": 4.0, "HSE06": 3.4, "DD-PBE0": 2.8, "HISS": -0.1, "HSE06, relaxed": 3.6}, "range_in_decades": 4.0, "H's_rate_over_D's": 2.2}, "400 °C": {"prefactor_THz": 26000.0, "log10_of_the_rate_per_second": {"r²SCAN": 6.6, "HSE06": 6.2, "DD-PBE0": 5.7, "HISS": 3.4, "HSE06, relaxed": 6.3}, "range_in_decades": 3.1, "H's_rate_over_D's": 1.8}}, "notes": ["Its prefactor is unusually large, as the modes are much softer at the saddle. The harmonic rate may be too high, or another of its saddles may limit it."]}]}], "note_on_the_runs": "A run of rough relaxations has up to four, with the time of all and the steps of the longest.", "run_times": ["rough r²SCAN relaxations of a search, in our DFT code, 9 runs (168 atoms): 270 to 606 s each on 8 vCPUs (AMD EPYC).", "rough r²SCAN bands, with their saddles and descents, in our DFT code, 33 runs (168 atoms): 136 to 2,186 s each on 8 vCPUs (AMD EPYC, Intel Xeon).", "r²SCAN saddle search and single point, in our DFT code, 3 runs (168 atoms): 249 to 277 s each on 8 vCPUs (AMD EPYC, Intel Xeon).", "single points in HSE06, DD-PBE0, HISS, with the search for lower states, in our DFT code, 6 runs (168 atoms): 37 to 84 s each on one H200.", "HSE06 saddle search and single point, in our DFT code, 3 runs (168 atoms): 26 to 34 s each on one H200.", "r²SCAN relaxation and single point, in our DFT code, 3 runs (168 atoms): 181 to 213 s each on 8 vCPUs (AMD EPYC).", "HSE06 relaxation and single point, in our DFT code, 3 runs (168 atoms): 27 to 61 s each on one H200.", "the whole cell's rough r²SCAN force constants, by finite differences, in our DFT code, 4 runs (168 atoms): 175 to 341 s each on one H200."]}